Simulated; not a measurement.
{"material": "C222₁ Y₃TaO₇(110) on P2₁/m V₂O₅(001)", "family": "junctions of semiconductors and insulators", "design": {"substrate": "V2O5", "film": "Y3TaO7", "fit": 1}, "method": "One abrupt interface between two stoichiometric slabs in vacuum, at 0 K, with the film strained to the substrate. Indices are on the axes of each space group's standard setting. Each crystal was relaxed beforehand in r²SCAN+rVV10 in VASP. The learned potential PET-MAD ranked its faces and endings, and with D3 chose the arrangement, and but for magnetic metals and some other magnets set the film's thinning and inner displacements and each slab's far face, which DFT holds as they are. r²SCAN+rVV10 in our DFT code (PAW, 480 eV, dipole correction) relaxed up to 6 Å on each side of the interface, and the same atoms of each slab alone, for up to three pairs of endings. The values are those of the pair with the highest work of separation less the cost of its two cuts, which is the potential's less what the bare slabs gain in DFT. Band edges are those of the unstrained bulk crystals in HSE06, plus any spin–orbit shift from r²SCAN in VASP, lined up by the atoms' potentials in each slab's middle, and followed to the interface along any field there.", "check_against_measurements": {"summary": "The valence offsets were compared with published measurements on 103 pairs, whatever face was measured, and the conduction offsets on 40, many of them derived from measured gaps. They were 0.91 and 0.93 eV off (root mean square). Half of the valence offsets were within 0.38 eV, but 19 missed by over 1 eV, and the worst by 3.9 eV. Sorted afterwards, those with a face that is said to be made neutral by a partly filled plane, or with a warning of a field, did no better than predicting no change, and those with a gap of over 6 eV were about 1.2 eV off. The work and the dipole are unchecked. About a fifth of the library was added after this comparison: most of its magnets, ordered alloys and semimetals, every crystal of over 24 atoms, and those with Pr, Nd or a noble gas.", "properties": {"valence offset": {"bar": "missed, with a mean error in a change of 0.92 eV, against a bar of 0.35 and 1.76 for predicting no change", "least_change_taken_as_resolved": "0.95 eV"}, "conduction offset": {"bar": "missed, with a mean error in a change of 0.70 eV, against a bar of 0.35 and 1.42 for predicting no change", "least_change_taken_as_resolved": "0.95 eV"}}}, "warnings": ["Nothing tests how far the two crystals would react in time, or whether this interface could be grown. Other faces, endings or oxygen contents can give very different values."], "caution": "Some of these results are doubtful; see the notes after them.", "substrate": {"formula": "V2O5", "space_group": "P2_1/m", "lattice_lengths_A": [6.248, 3.549, 6.996], "face": "(001)", "cells_in_the_ending": 1, "outer_planes_before_relaxing": "O, VO at 1.5 Å, O₂ at 2.2 Å, V at 2.8 Å", "on_the_relaxed_bare_face": "each element's outermost atom lies at a depth of 0.0 Å for O and 1.5 Å for V", "hse06_gap_eV": 2.83, "r2scan_rvv10_gap_without_spin_orbit_coupling_eV": 1.75, "spin_orbit_coupling_included": false, "bare_ionisation_energy_eV": 9.77, "bare_electron_affinity_eV": 6.94}, "film": {"formula": "Y3TaO7", "space_group": "C222_1", "lattice_lengths_A": [7.451, 10.467, 7.424], "face": "(110)", "cells_in_the_ending": 1, "outer_planes_before_relaxing": "O₃, Y₂ at 0.9 Å, Y₂ at 1.2 Å, O₃ at 1.9 Å (the cut goes through a plane of O₄, and leaves it partly filled, with O₃)", "on_the_relaxed_bare_face": "each element's outermost atom lies at a depth of 0.0 Å for O, 0.7 Å for Y and 4.1 Å for Ta", "note": "The lattice lengths are the unstrained crystal's, and the bare levels the strained film's.", "hse06_gap_eV": 5.07, "r2scan_rvv10_gap_without_spin_orbit_coupling_eV": 4.06, "spin_orbit_coupling_included": true, "bare_ionisation_energy_eV": 7.25, "bare_electron_affinity_eV": 2.18}, "fit": "1 cell of Y₃TaO₇(110) on 2 of V₂O₅(001), with [1-10] along [100], in 44.4 Å² and 150 atoms; the film is strained by −2.7% and −4.4% in the plane and +3.3% along its normal", "values": {"valence_offset_eV": 1.66, "conduction_offset_eV": 3.89, "work_of_separation_J_per_m2": 0.45, "shortest_distance_across_A": 2.34, "interface_dipole_eV": -0.86, "alignment": "staggered (type II), with the lower conduction edge in V₂O₅ and the higher valence edge in Y₃TaO₇"}, "standard_errors": {}, "definitions": {"valence_offset_eV": "The film's valence edge less the substrate's.", "conduction_offset_eV": "The film's conduction edge less the substrate's.", "work_of_separation_J_per_m2": "The energy to part the interface into two relaxed slabs, with the film still strained.", "shortest_distance_across_A": "The shortest distance between an atom of the substrate and one of the film.", "interface_dipole_eV": "How far joining raises the film's levels against the substrate's, from where a common vacuum level puts them."}, "search": ["the learned potential PET-MAD, with D3's dispersion, relaxed 32 placings of 2 pairs of endings, and has a work of separation of 0.70 J/m² for this one", "V₂O₅ ends, before relaxing and in one cell of its face, in O, VO at 1.5 Å, O₂ at 2.2 Å, V at 2.8 Å", "Y₃TaO₇ ends, before relaxing and in one cell of its face, in O₃, Y₂ at 0.9 Å, Y₂ at 1.2 Å, O₃ at 1.9 Å (the cut goes through a plane of O₄, and leaves it partly filled, with O₃)", "Y₃TaO₇ is chiral, and the search may have laid it in either hand"], "other_endings": ["in the same DFT with Y₃TaO₇ ending in O, O₃ at 1.5 Å, Y₂Ta₂ at 1.9 Å, O₃ at 2.3 Å (the cut goes through a plane of O₂, and leaves it partly filled, with O), which ranks 0.03 J/m² behind: valence offset +1.84 eV, conduction offset +4.07 eV, dipole −0.87 eV and work of separation 0.41 J/m², with a bare ionisation energy of 7.07 eV for Y₃TaO₇ and Y–O nearest across (its joined cell's furthest atom, of O, moved 0.71 Å; less sure, for a field in a slab, charge in r²SCAN's own bands and a rearranged bare slab)"], "bonding": "shortest distance across 2.34 Å (Y–O, the film's atom first); contacts within 1.17 times their covalent radii and 0.7 Å of both atoms' shortest: Y–O 4.5 per nm² at 2.34–2.64 Å", "structure": {"cell_A": [[0.0, 6.248, 0.0], [-7.098, 0.0, 0.0], [0.0, 0.0, 53.76]], "symbols": "O O V O O V O O V O O V O O O O V O O V O O V O O V O O O O V O O V O O V O O V O O O O V O O V O O V O O V O O O O V O O V O O V O O V O O O O V O O V O O V O O V O O O O O O Ta Y Y Ta O O O O O O O Y Y Y Y O O O O O O O Ta Y Y Ta O O O O O O O Y Y Y Y O O O O O O O Ta Y Y Ta O O O O O O O Y Y Y Y O O O", "substrate_atoms": 84, "positions_from_the_learned_potential_A": [[-0.88, 1.88, 6.58], [-0.89, 5.88, 7.96], [-0.89, 1.48, 8.08], [-2.66, 1.51, 8.69], [-0.89, 3.38, 8.82], [-0.89, 4.91, 9.38], [-2.66, 5.21, 9.84], [-0.89, 0.82, 10.32], [-2.67, 1.13, 10.77], [-2.66, 2.66, 11.3], [-0.89, 4.53, 11.47], [-2.66, 4.57, 12.07], [-2.66, 0.15, 12.2], [-0.89, 1.95, 13.57], [-2.66, 4.15, 13.58], [-0.89, 5.95, 14.95], [-0.89, 1.55, 15.09], [-2.66, 1.56, 15.69], [-0.89, 3.43, 15.85], [-0.89, 4.97, 16.38], [-2.66, 5.29, 16.85], [-0.89, 0.85, 17.29], [-2.66, 1.16, 17.76], [-2.66, 2.71, 18.3], [-0.89, 4.58, 18.45], [-2.66, 4.58, 19.05], [-2.66, 0.19, 19.19], [-0.89, 1.99, 20.56], [-2.66, 4.18, 20.58], [-0.9, 6.01, 21.96], [-0.88, 1.63, 22.08], [-2.66, 1.63, 22.7], [-0.88, 3.51, 22.85], [-0.88, 5.05, 23.36], [-2.65, 5.32, 23.88], [-0.88, 0.94, 24.34], [-2.67, 1.3, 24.72], [-2.65, 2.81, 25.27], [-0.87, 4.66, 25.6], [-2.63, 4.79, 25.99], [-2.69, 0.31, 26.19], [-3.0, 4.33, 27.48], [-4.43, 1.88, 6.58], [-4.44, 5.88, 7.96], [-4.43, 1.48, 8.08], [-6.21, 1.51, 8.69], [-4.44, 3.38, 8.82], [-4.44, 4.91, 9.38], [-6.21, 5.21, 9.84], [-4.44, 0.82, 10.32], [-6.21, 1.13, 10.77], [-6.21, 2.66, 11.3], [-4.44, 4.53, 11.47], [-6.21, 4.57, 12.07], [-6.21, 0.15, 12.2], [-4.44, 1.95, 13.57], [-6.21, 4.15, 13.58], [-4.44, 5.95, 14.95], [-4.44, 1.55, 15.09], [-6.21, 1.56, 15.69], [-4.44, 3.43, 15.85], [-4.44, 4.97, 16.38], [-6.21, 5.29, 16.85], [-4.44, 0.85, 17.29], [-6.21, 1.16, 17.76], [-6.21, 2.71, 18.3], [-4.44, 4.58, 18.45], [-6.21, 4.58, 19.05], [-6.21, 0.19, 19.19], [-4.44, 1.99, 20.56], [-6.21, 4.18, 20.58], [-4.42, 6.02, 21.96], [-4.44, 1.62, 22.08], [-6.22, 1.63, 22.69], [-4.44, 3.49, 22.82], [-4.45, 5.02, 23.36], [-6.22, 5.33, 23.85], [-4.44, 0.98, 24.32], [-6.21, 1.26, 24.76], [-6.23, 2.78, 25.34], [-4.44, 4.68, 25.34], [-6.11, 4.7, 26.08], [-6.17, 0.26, 26.21], [-5.76, 4.26, 27.57], [-5.31, 4.08, 47.18], [-1.01, 0.28, 46.17], [-2.57, 4.19, 46.12], [-4.07, 0.35, 46.16], [-4.44, 4.7, 45.78], [-6.02, 1.41, 45.62], [-2.51, 1.84, 45.61], [-0.86, 4.78, 45.41], [-0.43, 2.97, 45.74], [-6.14, 5.43, 44.98], [-4.44, 2.82, 44.98], [-1.1, 4.77, 43.56], [-4.15, 4.94, 43.53], [-6.22, 1.57, 43.44], [-2.47, 1.56, 43.4], [-6.13, 5.73, 42.68], [-4.33, 2.82, 42.73], [-0.79, 2.55, 42.19], [-2.65, 5.84, 42.22], [-6.07, 3.72, 41.59], [-2.59, 3.78, 41.52], [-0.6, 0.4, 41.33], [-4.67, 0.32, 41.23], [-0.96, 2.44, 39.84], [-2.57, 6.19, 39.78], [-3.98, 2.38, 39.59], [-4.36, 0.55, 39.32], [-6.03, 3.44, 39.33], [-2.48, 3.92, 39.28], [-0.81, 0.56, 39.29], [-0.44, 4.98, 39.03], [-6.12, 1.18, 38.81], [-4.51, 4.92, 38.76], [-1.1, 0.75, 37.37], [-4.14, 0.72, 37.28], [-6.16, 3.58, 37.08], [-2.53, 3.62, 37.02], [-6.17, 1.51, 36.4], [-4.34, 4.81, 36.39], [-0.8, 4.6, 35.95], [-2.61, 1.64, 35.93], [-6.08, 5.78, 35.31], [-2.59, 5.83, 35.25], [-0.6, 2.44, 35.06], [-4.67, 2.36, 34.96], [-0.98, 4.5, 33.58], [-2.56, 1.99, 33.55], [-4.06, 4.48, 33.46], [-4.34, 2.66, 33.03], [-6.05, 5.5, 33.0], [-2.54, 5.96, 33.0], [-0.8, 2.62, 33.01], [-0.5, 0.76, 32.56], [-6.13, 3.21, 32.6], [-4.55, 0.78, 32.54], [-1.12, 2.92, 31.15], [-4.16, 2.91, 31.03], [-5.94, 5.53, 30.79], [-2.67, 5.63, 30.84], [-6.33, 3.6, 29.96], [-4.34, 0.78, 30.18], [-0.81, 0.42, 29.89], [-2.55, 3.65, 29.64], [-6.15, 1.59, 29.25], [-2.56, 1.55, 29.09], [-0.79, 4.7, 29.01]], "relaxed_positions_A": [[-0.88, 1.88, 6.58], [-0.89, 5.88, 7.96], [-0.89, 1.48, 8.08], [-2.66, 1.51, 8.69], [-0.89, 3.38, 8.82], [-0.89, 4.91, 9.38], [-2.66, 5.21, 9.84], [-0.89, 0.82, 10.32], [-2.67, 1.13, 10.77], [-2.66, 2.66, 11.3], [-0.89, 4.53, 11.47], [-2.66, 4.57, 12.07], [-2.66, 0.15, 12.2], [-0.89, 1.95, 13.57], [-2.66, 4.15, 13.58], [-0.89, 5.95, 14.95], [-0.89, 1.55, 15.09], [-2.66, 1.56, 15.69], [-0.89, 3.43, 15.85], [-0.89, 4.97, 16.38], [-2.66, 5.29, 16.85], [-0.89, 0.85, 17.29], [-2.66, 1.16, 17.76], [-2.66, 2.71, 18.3], [-0.89, 4.58, 18.45], [-2.66, 4.58, 19.05], [-2.66, 0.19, 19.19], [-0.89, 1.99, 20.56], [-2.66, 4.18, 20.58], [-0.89, 6.0, 21.95], [-0.88, 1.62, 22.08], [-2.65, 1.62, 22.68], [-0.87, 3.49, 22.84], [-0.87, 5.03, 23.36], [-2.64, 5.32, 23.86], [-0.88, 0.91, 24.31], [-2.66, 1.25, 24.73], [-2.65, 2.78, 25.28], [-0.87, 4.62, 25.55], [-2.66, 4.71, 25.99], [-2.68, 0.27, 26.18], [-2.98, 4.28, 27.48], [-4.43, 1.88, 6.58], [-4.44, 5.88, 7.96], [-4.43, 1.48, 8.08], [-6.21, 1.51, 8.69], [-4.44, 3.38, 8.82], [-4.44, 4.91, 9.38], [-6.21, 5.21, 9.84], [-4.44, 0.82, 10.32], [-6.21, 1.13, 10.77], [-6.21, 2.66, 11.3], [-4.44, 4.53, 11.47], [-6.21, 4.57, 12.07], [-6.21, 0.15, 12.2], [-4.44, 1.95, 13.57], [-6.21, 4.15, 13.58], [-4.44, 5.95, 14.95], [-4.44, 1.55, 15.09], [-6.21, 1.56, 15.69], [-4.44, 3.43, 15.85], [-4.44, 4.97, 16.38], [-6.21, 5.29, 16.85], [-4.44, 0.85, 17.29], [-6.21, 1.16, 17.76], [-6.21, 2.71, 18.3], [-4.44, 4.58, 18.45], [-6.21, 4.58, 19.05], [-6.21, 0.19, 19.19], [-4.44, 1.99, 20.56], [-6.21, 4.18, 20.58], [-4.42, 6.01, 21.95], [-4.44, 1.61, 22.08], [-6.21, 1.61, 22.68], [-4.44, 3.48, 22.81], [-4.44, 5.01, 23.36], [-6.21, 5.33, 23.85], [-4.43, 0.93, 24.29], [-6.2, 1.22, 24.77], [-6.21, 2.75, 25.32], [-4.43, 4.65, 25.35], [-6.15, 4.65, 26.06], [-6.17, 0.24, 26.2], [-5.85, 4.22, 27.56], [-5.33, 4.1, 47.21], [-1.03, 0.31, 46.19], [-2.58, 4.21, 46.15], [-4.08, 0.37, 46.18], [-4.45, 4.72, 45.81], [-6.03, 1.43, 45.65], [-2.53, 1.86, 45.64], [-0.87, 4.8, 45.44], [-0.45, 2.99, 45.76], [-6.16, 5.46, 45.0], [-4.45, 2.85, 45.0], [-1.12, 4.8, 43.59], [-4.16, 4.97, 43.55], [-6.23, 1.59, 43.47], [-2.48, 1.58, 43.43], [-6.14, 5.75, 42.7], [-4.34, 2.84, 42.76], [-0.81, 2.58, 42.21], [-2.67, 5.86, 42.24], [-6.08, 3.74, 41.61], [-2.61, 3.8, 41.55], [-0.61, 0.42, 41.36], [-4.68, 0.34, 41.25], [-0.97, 2.46, 39.87], [-2.58, 6.21, 39.81], [-4.0, 2.41, 39.62], [-4.37, 0.57, 39.34], [-6.05, 3.47, 39.35], [-2.49, 3.94, 39.3], [-0.82, 0.59, 39.31], [-0.46, 5.0, 39.06], [-6.13, 1.2, 38.84], [-4.53, 4.94, 38.78], [-1.12, 0.77, 37.39], [-4.15, 0.74, 37.3], [-6.17, 3.6, 37.11], [-2.55, 3.65, 37.05], [-6.18, 1.54, 36.43], [-4.36, 4.83, 36.41], [-0.81, 4.62, 35.98], [-2.63, 1.66, 35.96], [-6.09, 5.8, 35.34], [-2.61, 5.85, 35.28], [-0.61, 2.46, 35.09], [-4.68, 2.39, 34.98], [-0.99, 4.51, 33.59], [-2.58, 2.01, 33.55], [-4.05, 4.49, 33.45], [-4.35, 2.67, 33.08], [-6.05, 5.51, 33.06], [-2.54, 5.98, 33.04], [-0.8, 2.63, 33.07], [-0.49, 0.78, 32.58], [-6.14, 3.23, 32.61], [-4.57, 0.79, 32.56], [-1.15, 2.92, 31.19], [-4.18, 2.9, 31.04], [-5.94, 5.54, 30.81], [-2.68, 5.63, 30.86], [-6.36, 3.58, 30.07], [-4.35, 0.78, 30.22], [-0.81, 0.42, 29.94], [-2.56, 3.66, 29.7], [-6.17, 1.6, 29.29], [-2.57, 1.55, 29.11], [-0.79, 4.71, 29.02]], "largest_force_eV_per_A": 0.057}, "notes_on_the_results": {"warnings": ["In the slab of Y₃TaO₇, the elements' potentials have shifted from the bulk's by amounts that differ by 0.47 eV, and their mean places its edges.", "Y₃TaO₇'s bare levels, and so the dipole, are those of its partly filled plane, and may be far from a real surface's. So may the line-up, where the crystals hardly bond."]}, "run_times": ["structure search with the learned potential PET-MAD and D3 (150 atoms): 417 s on 16 vCPUs (AMD EPYC).", "r²SCAN+rVV10 potentials and edges of a bulk crystal in our DFT code, 2 runs (14 to 22 atoms): 6 to 15 s each on 16 vCPUs (AMD EPYC).", "HSE06 band edges of a bulk crystal in our DFT code (14 atoms): 11 s on 16 vCPUs (AMD EPYC).", "HSE06 band edges of a bulk crystal in our DFT code (22 atoms): 13 s on 60 vCPUs (AMD EPYC).", "r²SCAN+rVV10 relaxation of a slab in our DFT code, 5 runs (66 to 150 atoms): 32 to 396 s each on 16 vCPUs (AMD EPYC, Intel Xeon).", "r²SCAN+rVV10 single point of a slab in our DFT code, 5 runs (66 to 150 atoms): 53 to 212 s each on 16 vCPUs (AMD EPYC, Intel Xeon)."]}